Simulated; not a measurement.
{"material": "I-42d CuInS₂(110) on Pm-3m LaAlO₃(110)", "family": "junctions of semiconductors and insulators", "design": {"substrate": "LaAlO3 Pm-3m", "film": "CuInS2", "fit": 1}, "method": "One abrupt interface between two stoichiometric slabs in vacuum, at 0 K, with the film strained to the substrate. Indices are on the axes of each space group's standard setting. Each crystal was relaxed beforehand in r²SCAN+rVV10 in VASP. The learned potential PET-MAD ranked its faces and endings, and with D3 chose the arrangement, and but for magnetic metals and some other magnets set the film's thinning and inner displacements and each slab's far face, which DFT holds as they are. r²SCAN+rVV10 in our DFT code (PAW, 480 eV, dipole correction) relaxed up to 6 Å on each side of the interface, and the same atoms of each slab alone, for up to three pairs of endings. The values are those of the pair with the highest work of separation less the cost of its two cuts, which is the potential's less what the bare slabs gain in DFT. Band edges are those of the unstrained bulk crystals in HSE06, plus any spin–orbit shift from r²SCAN in VASP, lined up by the atoms' potentials in each slab's middle, and followed to the interface along any field there.", "check_against_measurements": {"summary": "The valence offsets were compared with published measurements on 103 pairs, whatever face was measured, and the conduction offsets on 40, many of them derived from measured gaps. They were 0.91 and 0.93 eV off (root mean square). Half of the valence offsets were within 0.38 eV, but 19 missed by over 1 eV, and the worst by 3.9 eV. Sorted afterwards, those with a face that is said to be made neutral by a partly filled plane, or with a warning of a field, did no better than predicting no change, and those with a gap of over 6 eV were about 1.2 eV off. The work and the dipole are unchecked. About a fifth of the library was added after this comparison: most of its magnets, ordered alloys and semimetals, every crystal of over 24 atoms, and those with Pr, Nd or a noble gas.", "properties": {"valence offset": {"bar": "missed, with a mean error in a change of 0.92 eV, against a bar of 0.35 and 1.76 for predicting no change", "least_change_taken_as_resolved": "0.95 eV"}, "conduction offset": {"bar": "missed, with a mean error in a change of 0.70 eV, against a bar of 0.35 and 1.42 for predicting no change", "least_change_taken_as_resolved": "0.95 eV"}}}, "known_limit": "Our DFT code often warns that a k-mesh, which is shifted off Γ, lacks the crystal's symmetry. For 107 bulk crystals with that warning, the HSE06 gaps were within 0.1 eV of VASP's. Its effect on the slabs is untested.", "warnings": ["Nothing tests how far the two crystals would react in time, or whether this interface could be grown. Other faces, endings or oxygen contents can give very different values."], "caution": "Some of these results are doubtful; see the notes after them.", "substrate": {"formula": "LaAlO3", "space_group": "Pm-3m", "lattice_lengths_A": [3.775, 3.775, 3.775], "face": "(110)", "cells_in_the_ending": 1, "outer_planes_before_relaxing": "O, LaAlO at 1.3 Å, O₂ at 2.7 Å (the cut goes through a plane of O₂, and leaves it partly filled, with O)", "on_the_relaxed_bare_face": "each element's outermost atom lies at a depth of 0.0 Å for O, 0.9 Å for La and 1.1 Å for Al", "hse06_gap_eV": 4.87, "r2scan_rvv10_gap_without_spin_orbit_coupling_eV": 4.0, "spin_orbit_coupling_included": true, "bare_ionisation_energy_eV": 7.39, "bare_electron_affinity_eV": 2.53}, "film": {"formula": "CuInS2", "space_group": "I-42d", "lattice_lengths_A": [5.497, 5.497, 11.102], "face": "(110)", "cells_in_the_ending": 1, "outer_planes_before_relaxing": "CuInS₂, CuInS₂ at 2.1 Å", "on_the_relaxed_bare_face": "each element's outermost atom lies at a depth of 0.0 Å for S, 0.7 Å for In and 0.9 Å for Cu", "note": "The lattice lengths are the unstrained crystal's, and the bare levels the strained film's.", "hse06_gap_eV": 1.19, "r2scan_rvv10_gap_without_spin_orbit_coupling_eV": 0.36, "spin_orbit_coupling_included": true, "bare_ionisation_energy_eV": 5.84, "bare_electron_affinity_eV": 4.65}, "fit": "1 cell of CuInS₂(110) on 2 of LaAlO₃(110), with [1-1-1] along [1-11], in 40.3 Å² and 118 atoms; the film is strained by −2.9% and −3.8% in the plane and +3.6% along its normal", "values": {"valence_offset_eV": 2.31, "conduction_offset_eV": -1.37, "work_of_separation_J_per_m2": 1.28, "shortest_distance_across_A": 2.26, "interface_dipole_eV": 0.75, "alignment": "straddling (type I), with the lower conduction edge in CuInS₂ and the higher valence edge in CuInS₂"}, "standard_errors": {}, "definitions": {"valence_offset_eV": "The film's valence edge less the substrate's.", "conduction_offset_eV": "The film's conduction edge less the substrate's.", "work_of_separation_J_per_m2": "The energy to part the interface into two relaxed slabs, with the film still strained.", "shortest_distance_across_A": "The shortest distance between an atom of the substrate and one of the film.", "interface_dipole_eV": "How far joining raises the film's levels against the substrate's, from where a common vacuum level puts them."}, "search": ["the learned potential PET-MAD, with D3's dispersion, relaxed 32 placings, and has a work of separation of 1.38 J/m² for this one", "LaAlO₃ ends, before relaxing and in one cell of its face, in O, LaAlO at 1.3 Å, O₂ at 2.7 Å (the cut goes through a plane of O₂, and leaves it partly filled, with O)", "CuInS₂ ends, before relaxing and in one cell of its face, in CuInS₂, CuInS₂ at 2.1 Å"], "other_endings": [], "bonding": "shortest distance across 2.26 Å (In–O, the film's atom first); contacts within 1.17 times their covalent radii and 0.7 Å of both atoms' shortest: In–O 7.4 per nm² at 2.26–2.41 Å, S–La 9.9 per nm² at 3.03–3.34 Å, Cu–La 2.5 per nm² at 3.74 Å", "structure": {"cell_A": [[3.775, 5.338, 0.0], [-3.775, 5.338, 0.0], [0.0, 0.0, 56.0]], "symbols": "O La Al O O O La Al O O O La Al O O O La Al O O O La Al O O O La Al O O O La Al O O O La Al O O O La Al O O O La Al O O O La Al O O O La Al O O O La Al O O O La Al O O S Cu In S S Cu In S S Cu In S S Cu In S S Cu In S S Cu In S S Cu In S S Cu In S S Cu In S S Cu In S S Cu In S S Cu In S", "substrate_atoms": 70, "positions_from_the_learned_potential_A": [[1.89, 4.32, 7.1], [0.0, 5.28, 8.07], [1.89, 2.82, 8.18], [0.0, 2.53, 8.01], [-1.89, 6.62, 9.31], [1.89, 3.9, 9.63], [-0.0, 2.65, 10.81], [1.89, 5.34, 10.79], [0.0, 5.36, 10.79], [1.89, 4.06, 12.2], [-1.89, 6.72, 12.08], [0.0, 0.0, 13.46], [1.89, 2.67, 13.46], [0.0, 2.67, 13.46], [-1.89, 6.67, 14.8], [1.89, 4.0, 14.8], [-0.0, 2.67, 16.13], [-1.89, 5.34, 16.13], [0.0, 0.0, 16.13], [1.89, 4.0, 17.47], [-1.89, 6.67, 17.47], [0.0, 0.0, 18.8], [-1.89, 8.01, 18.8], [-0.0, 2.67, 18.8], [-1.87, 6.71, 20.19], [1.89, 4.05, 20.09], [0.0, 2.69, 21.43], [-1.88, 5.33, 21.48], [-0.0, 0.05, 21.46], [1.96, 3.88, 22.66], [-1.89, 6.55, 22.96], [0.01, 0.08, 24.1], [1.91, 2.72, 24.06], [-0.01, 2.69, 24.09], [2.09, 4.1, 25.25], [-1.89, 4.32, 7.1], [0.0, 10.61, 8.07], [-1.89, 2.82, 8.18], [0.0, 7.87, 8.01], [1.89, 6.62, 9.31], [-1.89, 3.9, 9.63], [-0.0, 7.99, 10.81], [-1.89, 5.34, 10.79], [0.0, 0.02, 10.79], [-1.89, 4.06, 12.2], [1.89, 6.72, 12.08], [0.0, 5.34, 13.46], [1.89, 8.01, 13.46], [-0.0, 8.01, 13.46], [1.89, 6.67, 14.8], [-1.89, 4.0, 14.8], [0.0, 8.01, 16.13], [1.89, 5.34, 16.13], [0.0, 5.34, 16.13], [-1.89, 4.0, 17.47], [1.89, 6.67, 17.47], [0.0, 5.34, 18.8], [1.89, 8.01, 18.8], [0.0, 8.01, 18.8], [1.88, 6.72, 20.2], [-1.88, 4.05, 20.08], [-0.01, 7.98, 21.43], [1.88, 5.32, 21.49], [0.0, 5.32, 21.49], [-1.95, 3.89, 22.65], [1.89, 6.55, 22.98], [-0.01, 5.22, 24.45], [-1.91, 2.74, 24.03], [0.01, 7.76, 24.18], [-2.1, 4.07, 25.25], [0.02, 4.0, 48.76], [1.86, 5.06, 48.01], [-2.11, 5.0, 48.14], [-0.27, 9.24, 48.9], [1.71, 6.81, 46.69], [-0.08, 8.33, 46.82], [0.03, 2.78, 46.62], [-1.75, 6.72, 46.45], [0.03, 9.38, 44.76], [-1.94, 5.43, 44.58], [1.83, 5.5, 44.6], [-0.14, 4.04, 44.49], [-2.05, 6.73, 42.72], [-0.05, 2.8, 42.6], [-0.05, 8.15, 42.6], [1.95, 6.73, 42.48], [0.06, 4.06, 40.7], [1.84, 5.47, 40.59], [-1.93, 5.49, 40.58], [-0.16, 9.4, 40.46], [1.73, 6.73, 38.69], [-0.05, 8.14, 38.57], [-0.05, 2.82, 38.57], [-1.82, 6.73, 38.45], [0.06, 9.4, 36.68], [-1.93, 5.47, 36.56], [1.84, 5.49, 36.56], [-0.16, 4.06, 36.44], [-2.05, 6.73, 34.67], [-0.05, 2.8, 34.54], [-0.05, 8.15, 34.55], [1.95, 6.73, 34.42], [0.06, 4.06, 32.65], [1.84, 5.47, 32.53], [-1.93, 5.49, 32.53], [-0.16, 9.4, 32.41], [1.71, 6.73, 30.66], [-0.06, 8.14, 30.52], [-0.06, 2.8, 30.53], [-1.82, 6.74, 30.4], [0.1, 9.46, 28.68], [-1.94, 5.57, 28.44], [1.82, 5.42, 28.57], [-0.18, 4.03, 28.39], [-1.77, 6.67, 26.47], [0.11, 2.28, 27.04], [-0.0, 8.46, 26.44], [1.91, 6.74, 26.51]], "relaxed_positions_A": [[1.89, 4.32, 7.1], [0.0, 5.28, 8.07], [1.89, 2.82, 8.18], [0.0, 2.53, 8.01], [-1.89, 6.62, 9.31], [1.89, 3.9, 9.63], [-0.0, 2.65, 10.81], [1.89, 5.34, 10.79], [0.0, 5.36, 10.79], [1.89, 4.06, 12.2], [-1.89, 6.72, 12.08], [0.0, 0.0, 13.46], [1.89, 2.67, 13.46], [0.0, 2.67, 13.46], [-1.89, 6.67, 14.8], [1.89, 4.0, 14.8], [0.0, 2.67, 16.13], [-1.89, 5.34, 16.13], [0.0, 0.0, 16.13], [1.89, 4.0, 17.47], [-1.89, 6.67, 17.47], [0.0, 0.0, 18.8], [-1.89, 8.01, 18.8], [0.0, 2.67, 18.8], [-1.88, 6.72, 20.2], [1.88, 4.06, 20.08], [0.01, 2.7, 21.44], [-1.88, 5.33, 21.49], [-0.0, 0.04, 21.46], [1.95, 3.88, 22.67], [-1.9, 6.56, 22.97], [0.01, 0.09, 24.11], [1.91, 2.73, 24.08], [-0.01, 2.69, 24.1], [2.1, 4.11, 25.26], [-1.89, 4.32, 7.1], [0.0, 10.61, 8.07], [-1.89, 2.82, 8.18], [0.0, 7.87, 8.01], [1.89, 6.62, 9.31], [-1.89, 3.9, 9.63], [-0.0, 7.99, 10.81], [-1.89, 5.34, 10.79], [0.0, 0.02, 10.79], [-1.89, 4.06, 12.2], [1.89, 6.72, 12.08], [0.0, 5.34, 13.46], [1.89, 8.01, 13.46], [0.0, 8.01, 13.46], [1.89, 6.67, 14.8], [-1.89, 4.0, 14.8], [0.0, 8.01, 16.13], [1.89, 5.34, 16.13], [0.0, 5.34, 16.13], [-1.89, 4.0, 17.47], [1.89, 6.67, 17.47], [0.0, 5.34, 18.8], [1.89, 8.01, 18.8], [0.0, 8.01, 18.8], [1.88, 6.72, 20.2], [-1.88, 4.06, 20.08], [-0.01, 7.96, 21.46], [1.88, 5.32, 21.5], [0.0, 5.33, 21.5], [-1.95, 3.89, 22.66], [1.9, 6.55, 22.98], [-0.0, 5.23, 24.49], [-1.91, 2.74, 24.04], [0.01, 7.77, 24.17], [-2.12, 4.07, 25.26], [0.02, 4.01, 48.81], [1.87, 5.07, 48.06], [-2.1, 5.01, 48.19], [-0.27, 9.25, 48.95], [1.71, 6.82, 46.74], [-0.07, 8.34, 46.87], [0.04, 2.79, 46.67], [-1.74, 6.74, 46.5], [0.04, 9.4, 44.81], [-1.93, 5.44, 44.63], [1.83, 5.52, 44.65], [-0.14, 4.05, 44.54], [-2.04, 6.74, 42.77], [-0.04, 2.82, 42.65], [-0.04, 8.17, 42.65], [1.96, 6.74, 42.53], [0.07, 4.08, 40.75], [1.85, 5.48, 40.64], [-1.93, 5.5, 40.63], [-0.15, 9.41, 40.51], [1.74, 6.74, 38.74], [-0.04, 8.15, 38.62], [-0.04, 2.83, 38.62], [-1.82, 6.74, 38.5], [0.07, 9.41, 36.73], [-1.93, 5.48, 36.61], [1.85, 5.5, 36.61], [-0.15, 4.07, 36.49], [-2.04, 6.74, 34.72], [-0.04, 2.82, 34.59], [-0.04, 8.17, 34.6], [1.96, 6.74, 34.47], [0.07, 4.08, 32.7], [1.85, 5.48, 32.58], [-1.93, 5.5, 32.58], [-0.15, 9.41, 32.46], [1.71, 6.74, 30.71], [-0.06, 8.16, 30.57], [-0.06, 2.8, 30.6], [-1.82, 6.74, 30.43], [0.09, 9.47, 28.73], [-1.96, 5.58, 28.45], [1.81, 5.44, 28.61], [-0.2, 4.04, 28.46], [-1.77, 6.68, 26.47], [0.13, 2.28, 27.14], [0.0, 8.47, 26.47], [1.92, 6.75, 26.52]], "largest_force_eV_per_A": 0.011}, "notes_on_the_results": {"warnings": ["LaAlO₃'s bare levels, and so the dipole, are those of its partly filled plane, and may be far from a real surface's. So may the line-up, where the crystals hardly bond."]}, "run_times": ["structure search with the learned potential PET-MAD and D3 (118 atoms): 222 s on 16 vCPUs (Intel Xeon).", "r²SCAN+rVV10 potentials and edges of a bulk crystal in our DFT code, 2 runs (5 to 8 atoms): 4 to 5 s each on 16 vCPUs (AMD EPYC).", "HSE06 band edges of a bulk crystal in our DFT code, 2 runs (5 to 8 atoms): 5 to 9 s each on 16 vCPUs (AMD EPYC).", "r²SCAN+rVV10 relaxation of a slab in our DFT code, 3 runs (48 to 118 atoms): 77 to 1,101 s each on 16 vCPUs (Intel Xeon).", "r²SCAN+rVV10 single point of a slab in our DFT code, 3 runs (48 to 118 atoms): 24 to 146 s each on 16 vCPUs (AMD EPYC)."]}